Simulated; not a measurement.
{"material": "Cmcm TaB(001) on P6₃/mmc MoTe₂(0001)", "family": "metals on semiconductors and insulators", "design": {"substrate": "MoTe2", "film": "TaB", "fit": 1}, "method": "One abrupt interface between two stoichiometric slabs in vacuum, at 0 K, with the film strained to the substrate. Indices are on the axes of each space group's standard setting. Each crystal was relaxed beforehand in r²SCAN+rVV10 in VASP. The learned potential PET-MAD ranked its faces and endings, and with D3 chose the arrangement, and but for magnetic metals and some other magnets set the film's thinning and inner displacements and each slab's far face, which DFT holds as they are. r²SCAN+rVV10 in our DFT code (PAW, 480 eV, dipole correction) relaxed up to 6 Å on each side of the interface, and the same atoms of each slab alone, for up to three pairs of endings. The values are those of the pair with the highest work of separation less the cost of its two cuts, which is the potential's less what the bare slabs gain in DFT. Band edges are those of the unstrained bulk crystals in HSE06, plus any spin–orbit shift from r²SCAN in VASP, lined up by the atoms' potentials in each slab's middle, and followed to the interface along any field there.", "check_against_measurements": {"summary": "The barriers were compared with published measurements on 249 pairs, whatever face was measured and with a pair's two barriers related by its measured gap, and were 0.45 eV off for electrons and 0.53 for holes (root mean square), with the largest misses on wide gaps. Their differences between two substrates under one metal beat predicting none, though for electrons only narrowly without the gaps of over 5 eV, but those between two metals on one substrate didn't: they were 0.44 eV off against 0.38, though 70% of those measured at 0.2 eV or more had the right sign. The works were compared with those of 62 pairs, mostly from liquid drops on ceramics or glass and then raised by 28% (the median by which the solid metals' calculated surface energies exceed their liquids' measured surface tensions), and were 0.76 J/m² too high on average, most of all on nitrides, SiC and diamond, and their differences were worse than predicting none (1.04 against 0.54 J/m²). The dipole is unchecked. Where two metals' barriers were calculated to differ by 0.65 eV or more, the measured difference was typically a third of that, so a ranking of metals is the calculation's, and may not hold in real contacts. The 25 electron barriers that were calculated at 0.6 eV or less, with 1.5 eV or more for holes, were 0.5 eV too low on average. About a fifth of the library was added after this comparison: most of its magnets, ordered alloys and semimetals, every crystal of over 24 atoms, and those with Pr, Nd or a noble gas. Eleven electron barriers with those metals, seven of them Cr's, were then 0.77 eV off, or 0.43 without Cr on BN, which was 2.2 eV too low. Three more were stopped unfinished.", "properties": {"electron barrier": {"bar": "missed, with an error in a change of substrate of 0.63 eV, against a bar of 0.40 and 1.31 for predicting no change", "least_change_taken_as_resolved": "0.65 eV"}, "hole barrier": {"bar": "missed, with an error in a change of substrate of 0.80 eV, against a bar of 0.40 and 1.71 for predicting no change", "least_change_taken_as_resolved": "0.8 eV"}}, "failed": {"a barrier's change between two metals on one substrate": "an error of 0.44 eV, against a bar of 0.40 and 0.38 for predicting no change", "work of separation": "an error in a change of 1.04 J/m², against a bar of 0.45 and 0.54 for predicting no change"}}, "known_limit": "Against measurements of liquid metals on crystals with a gap, this method's works of separation did worse than predicting no change. They are those of ideal, clean faces, and can be many times the measured ones, above all on diamond, SiC and nitrides.", "warnings": ["Nothing tests how far the two crystals would react in time, or whether this interface could be grown. Other faces, endings or oxygen contents can give very different values."], "substrate": {"formula": "MoTe2", "space_group": "P6_3/mmc", "lattice_lengths_A": [3.546, 3.546, 14.239], "face": "(0001)", "cells_in_the_ending": 1, "outer_planes_before_relaxing": "Te, Mo at 1.8 Å", "on_the_relaxed_bare_face": "each element's outermost atom lies at a depth of 0.0 Å for Te and 1.8 Å for Mo", "hse06_gap_eV": 1.21, "r2scan_rvv10_gap_without_spin_orbit_coupling_eV": 0.9, "spin_orbit_coupling_included": true, "bare_ionisation_energy_eV": 5.14, "bare_electron_affinity_eV": 3.93}, "film": {"formula": "TaB", "space_group": "Cmcm", "lattice_lengths_A": [3.273, 8.664, 3.15], "face": "(001)", "cells_in_the_ending": 1, "outer_planes_before_relaxing": "TaB, TaB at 1.6 Å", "on_the_relaxed_bare_face": "each element's outermost atom lies at a depth of 0.0 Å for Ta and 0.0 Å for B", "note": "The lattice lengths are the unstrained crystal's, and the bare levels the strained film's.", "bare_work_function_eV": 3.72}, "fit": "6 cells of TaB(001) on 8 of MoTe₂(0001), with [1-10] along [5-4-10], in 87.1 Å² and 192 atoms; the film is strained by +2.1% and +0.3% in the plane and −0.5% along its normal", "values": {"electron_barrier_eV": 0.25, "hole_barrier_eV": 0.96, "work_of_separation_J_per_m2": 1.23, "shortest_distance_across_A": 2.83, "interface_dipole_eV": -0.46}, "standard_errors": {}, "definitions": {"electron_barrier_eV": "The substrate's conduction edge less the Fermi level.", "hole_barrier_eV": "The Fermi level less the substrate's valence edge.", "work_of_separation_J_per_m2": "The energy to part the interface into two relaxed slabs, with the film still strained.", "shortest_distance_across_A": "The shortest distance between an atom of the substrate and one of the film.", "interface_dipole_eV": "How far joining raises the film's levels against the substrate's, from where a common vacuum level puts them."}, "search": ["the learned potential PET-MAD, with D3's dispersion, relaxed 32 placings, and has a work of separation of 1.47 J/m² for this one", "MoTe₂ ends, before relaxing and in one cell of its face, in Te, Mo at 1.8 Å", "TaB ends, before relaxing and in one cell of its face, in TaB, TaB at 1.6 Å"], "other_endings": [], "bonding": "shortest distance across 2.83 Å (Ta–Te, the film's atom first); contacts within 1.17 times their covalent radii and 0.7 Å of both atoms' shortest: Ta–Te 9.2 per nm² at 2.83–3.39 Å", "structure": {"cell_A": [[-1.773, 9.212, 0.0], [-8.865, -3.071, 0.0], [0.0, 0.0, 51.84]], "symbols": "Te Mo Te Te Mo Te Te Mo Te Te Mo Te Te Mo Te Te Mo Te Te Mo Te Te Mo Te Te Mo Te Te Mo Te Te Mo Te Te Mo Te Te Mo Te Te Mo Te Te Mo Te Te Mo Te Te Mo Te Te Mo Te Te Mo Te Te Mo Te Te Mo Te Te Mo Te Te Mo Te Te Mo Te Te Mo Te Te Mo Te Te Mo Te Te Mo Te Te Mo Te Te Mo Te Te Mo Te Te Mo Te Ta B Ta B Ta B Ta B Ta B Ta B Ta B Ta B Ta B Ta B Ta B Ta B Ta B Ta B Ta B Ta B Ta B Ta B Ta B Ta B Ta B Ta B Ta B Ta B Ta B Ta B Ta B Ta B Ta B Ta B Ta B Ta B Ta B Ta B Ta B Ta B Ta B Ta B Ta B Ta B Ta B Ta B Ta B Ta B Ta B Ta B Ta B Ta B", "substrate_atoms": 96, "positions_from_the_learned_potential_A": [[-5.32, 1.02, 6.68], [-7.1, 2.05, 8.47], [-5.32, 1.02, 10.26], [-7.09, 2.05, 13.74], [-5.32, 1.02, 15.53], [-7.09, 2.05, 17.33], [-5.32, 1.02, 20.86], [-7.09, 2.05, 22.65], [-5.32, 1.02, 24.45], [-7.11, 2.06, 27.97], [-5.33, 0.99, 29.7], [-7.08, 2.0, 31.5], [-7.1, 4.09, 6.68], [-8.87, 5.12, 8.47], [-7.1, 4.09, 10.26], [-8.86, 5.12, 13.74], [-7.09, 4.09, 15.53], [-8.86, 5.12, 17.33], [-7.09, 4.09, 20.86], [-8.86, 5.12, 22.65], [-7.09, 4.09, 24.45], [-8.84, 5.1, 27.97], [-7.07, 4.12, 29.79], [-8.81, 5.18, 31.6], [-1.78, 1.02, 6.68], [-3.55, 2.05, 8.47], [-1.78, 1.02, 10.26], [-3.55, 2.05, 13.74], [-1.77, 1.02, 15.53], [-3.55, 2.05, 17.33], [-1.77, 1.02, 20.86], [-3.55, 2.05, 22.65], [-1.77, 1.02, 24.45], [-3.57, 2.05, 27.92], [-1.79, 1.0, 29.68], [-3.56, 1.98, 31.49], [-3.55, 4.09, 6.68], [-5.33, 5.12, 8.47], [-3.55, 4.09, 10.26], [-5.32, 5.12, 13.74], [-3.55, 4.09, 15.53], [-5.32, 5.12, 17.33], [-3.55, 4.09, 20.86], [-5.32, 5.12, 22.65], [-3.55, 4.09, 24.45], [-5.31, 5.11, 27.99], [-3.55, 4.06, 29.77], [-5.28, 5.15, 31.57], [-5.32, 7.17, 6.68], [-5.33, -1.02, 8.47], [-5.32, 7.16, 10.26], [-5.32, -1.02, 13.74], [-5.32, 7.17, 15.53], [-5.32, -1.02, 17.33], [-5.32, 7.17, 20.86], [-5.32, -1.02, 22.65], [-5.32, 7.17, 24.45], [-5.3, -1.05, 27.92], [-5.3, 7.18, 29.76], [-5.34, -1.05, 31.52], [-7.1, -2.05, 6.68], [-8.87, -1.02, 8.47], [-7.1, -2.05, 10.26], [-8.86, -1.02, 13.74], [-7.09, -2.05, 15.53], [-8.86, -1.02, 17.33], [-7.09, -2.05, 20.86], [-8.86, -1.02, 22.65], [-7.09, -2.05, 24.45], [-8.87, -1.03, 27.9], [-7.1, -2.06, 29.71], [-8.9, -1.11, 31.5], [-8.87, 1.02, 6.68], [-1.78, 5.12, 8.47], [-8.87, 1.02, 10.26], [-1.77, 5.12, 13.74], [-8.86, 1.02, 15.53], [-1.77, 5.12, 17.33], [-8.86, 1.02, 20.86], [-1.77, 5.12, 22.65], [-8.86, 1.02, 24.45], [-1.77, 5.13, 28.01], [-8.86, 0.96, 29.75], [-1.75, 5.11, 31.51], [-1.78, 7.17, 6.68], [-3.55, 8.19, 8.47], [-1.78, 7.16, 10.26], [-3.55, 8.19, 13.74], [-1.77, 7.17, 15.53], [-3.55, 8.19, 17.33], [-1.77, 7.17, 20.86], [-3.55, 8.19, 22.65], [-1.77, 7.17, 24.45], [-3.52, 8.16, 27.94], [-1.74, 7.23, 29.8], [-3.52, 8.24, 31.58], [-9.01, 0.09, 45.16], [-8.53, 2.84, 45.12], [-1.44, 5.3, 43.7], [-1.88, 2.76, 43.61], [-9.0, 0.16, 42.07], [-8.55, 2.73, 42.06], [-1.44, 5.3, 40.51], [-1.88, 2.73, 40.51], [-9.0, 0.15, 38.93], [-8.55, 2.74, 38.95], [-1.44, 5.3, 37.39], [-1.88, 2.72, 37.38], [-8.99, 0.15, 35.76], [-8.57, 2.68, 35.86], [-1.44, 5.34, 34.28], [-1.89, 2.64, 34.37], [-9.9, 4.69, 45.16], [-7.65, -1.77, 45.12], [-0.55, 0.69, 43.7], [-2.77, 7.37, 43.61], [-9.88, 4.76, 42.07], [-7.67, -1.87, 42.06], [-0.55, 0.7, 40.51], [-2.77, 7.34, 40.51], [-9.89, 4.76, 38.93], [-7.67, -1.88, 38.95], [-0.55, 0.69, 37.36], [-2.77, 7.33, 37.38], [-9.89, 4.77, 35.75], [-7.67, -1.93, 35.83], [-0.53, 0.79, 34.19], [-2.79, 7.2, 34.38], [-5.76, -0.43, 45.16], [-5.28, 2.33, 45.12], [-7.06, 1.72, 43.7], [-7.49, -0.82, 43.61], [-5.75, -0.35, 42.07], [-5.3, 2.22, 42.06], [-7.05, 1.72, 40.51], [-7.5, -0.85, 40.51], [-5.75, -0.36, 38.93], [-5.3, 2.22, 38.95], [-7.05, 1.72, 37.38], [-7.5, -0.86, 37.38], [-5.74, -0.36, 35.76], [-5.31, 2.17, 35.85], [-7.05, 1.78, 34.27], [-7.49, -0.95, 34.38], [-6.65, 4.18, 45.16], [-6.17, 6.93, 45.12], [-7.94, 6.32, 43.7], [-8.38, 3.79, 43.61], [-6.63, 4.25, 42.07], [-6.19, 6.83, 42.06], [-7.94, 6.33, 40.51], [-8.38, 3.75, 40.51], [-6.64, 4.25, 38.93], [-6.19, 6.83, 38.95], [-7.94, 6.32, 37.37], [-8.39, 3.75, 37.38], [-6.64, 4.25, 35.75], [-6.2, 6.78, 35.85], [-7.93, 6.39, 34.21], [-8.42, 3.62, 34.37], [-4.28, 8.28, 45.16], [-2.03, 1.82, 45.12], [-3.81, 1.2, 43.7], [-4.24, -1.33, 43.61], [-4.27, 8.35, 42.07], [-2.05, 1.71, 42.06], [-3.8, 1.21, 40.51], [-4.25, -1.36, 40.51], [-4.27, 8.34, 38.94], [-2.05, 1.71, 38.95], [-3.8, 1.21, 37.37], [-4.25, -1.38, 37.38], [-4.27, 8.35, 35.76], [-2.06, 1.65, 35.83], [-3.78, 1.29, 34.24], [-6.02, 7.73, 34.38], [-3.4, 3.67, 45.16], [-2.92, 6.42, 45.12], [-4.69, 5.81, 43.7], [-5.13, 3.28, 43.61], [-3.38, 3.74, 42.07], [-2.94, 6.32, 42.06], [-4.69, 5.81, 40.51], [-5.13, 3.24, 40.51], [-3.38, 3.73, 38.94], [-2.94, 6.32, 38.95], [-4.69, 5.81, 37.38], [-5.14, 3.23, 37.38], [-3.39, 3.74, 35.76], [-2.95, 6.27, 35.86], [-4.69, 5.85, 34.26], [-5.16, 3.13, 34.37]], "relaxed_positions_A": [[-5.32, 1.02, 6.68], [-7.1, 2.05, 8.47], [-5.32, 1.02, 10.26], [-7.09, 2.05, 13.74], [-5.32, 1.02, 15.53], [-7.09, 2.05, 17.33], [-5.32, 1.02, 20.86], [-7.09, 2.05, 22.65], [-5.32, 1.02, 24.45], [-7.1, 2.06, 27.95], [-5.32, 0.98, 29.68], [-7.07, 1.99, 31.48], [-7.1, 4.09, 6.68], [-8.87, 5.12, 8.47], [-7.1, 4.09, 10.26], [-8.86, 5.12, 13.74], [-7.09, 4.09, 15.53], [-8.86, 5.12, 17.33], [-7.09, 4.09, 20.86], [-8.86, 5.12, 22.65], [-7.09, 4.09, 24.45], [-8.83, 5.09, 27.95], [-7.07, 4.12, 29.78], [-8.81, 5.21, 31.59], [-1.78, 1.02, 6.68], [-3.55, 2.05, 8.47], [-1.78, 1.02, 10.26], [-3.55, 2.05, 13.74], [-1.77, 1.02, 15.53], [-3.55, 2.05, 17.33], [-1.77, 1.02, 20.86], [-3.55, 2.05, 22.65], [-1.77, 1.02, 24.45], [-3.56, 2.05, 27.9], [-1.79, 1.01, 29.66], [-3.56, 1.96, 31.48], [-3.55, 4.09, 6.68], [-5.33, 5.12, 8.47], [-3.55, 4.09, 10.26], [-5.32, 5.12, 13.74], [-3.55, 4.09, 15.53], [-5.32, 5.12, 17.33], [-3.55, 4.09, 20.86], [-5.32, 5.12, 22.65], [-3.55, 4.09, 24.45], [-5.3, 5.12, 27.98], [-3.54, 4.06, 29.76], [-5.27, 5.16, 31.56], [-5.32, 7.17, 6.68], [-5.33, -1.02, 8.47], [-5.32, 7.16, 10.26], [-5.32, -1.02, 13.74], [-5.32, 7.17, 15.53], [-5.32, -1.02, 17.33], [-5.32, 7.17, 20.86], [-5.32, -1.02, 22.65], [-5.32, 7.17, 24.45], [-5.29, -1.06, 27.9], [-5.29, 7.2, 29.75], [-5.34, -1.06, 31.52], [-7.1, -2.05, 6.68], [-8.87, -1.02, 8.47], [-7.1, -2.05, 10.26], [-8.86, -1.02, 13.74], [-7.09, -2.05, 15.53], [-8.86, -1.02, 17.33], [-7.09, -2.05, 20.86], [-8.86, -1.02, 22.65], [-7.09, -2.05, 24.45], [-8.86, -1.03, 27.88], [-7.1, -2.06, 29.68], [-8.9, -1.11, 31.48], [-8.87, 1.02, 6.68], [-1.78, 5.12, 8.47], [-8.87, 1.02, 10.26], [-1.77, 5.12, 13.74], [-8.86, 1.02, 15.53], [-1.77, 5.12, 17.33], [-8.86, 1.02, 20.86], [-1.77, 5.12, 22.65], [-8.86, 1.02, 24.45], [-1.77, 5.14, 27.99], [-8.86, 0.97, 29.73], [-1.75, 5.1, 31.5], [-1.78, 7.17, 6.68], [-3.55, 8.19, 8.47], [-1.78, 7.16, 10.26], [-3.55, 8.19, 13.74], [-1.77, 7.17, 15.53], [-3.55, 8.19, 17.33], [-1.77, 7.17, 20.86], [-3.55, 8.19, 22.65], [-1.77, 7.17, 24.45], [-3.51, 8.15, 27.93], [-1.74, 7.22, 29.79], [-3.51, 8.27, 31.58], [-9.01, 0.08, 45.18], [-8.53, 2.83, 45.13], [-1.44, 5.29, 43.71], [-1.88, 2.75, 43.62], [-9.0, 0.15, 42.08], [-8.55, 2.72, 42.08], [-1.44, 5.29, 40.52], [-1.88, 2.72, 40.52], [-9.01, 0.14, 38.94], [-8.56, 2.73, 38.97], [-1.44, 5.3, 37.4], [-1.89, 2.72, 37.39], [-9.0, 0.16, 35.77], [-8.57, 2.68, 35.87], [-1.45, 5.36, 34.31], [-1.89, 2.66, 34.37], [-9.9, 4.68, 45.18], [-7.65, -1.78, 45.13], [-0.56, 0.68, 43.71], [-2.77, 7.36, 43.62], [-9.88, 4.75, 42.08], [-7.67, -1.88, 42.08], [-0.55, 0.68, 40.52], [-2.77, 7.33, 40.52], [-9.9, 4.74, 38.94], [-7.67, -1.88, 38.96], [-0.55, 0.69, 37.38], [-2.77, 7.33, 37.39], [-9.9, 4.77, 35.75], [-7.68, -1.93, 35.84], [-0.54, 0.81, 34.23], [-2.8, 7.21, 34.39], [-5.76, -0.44, 45.18], [-5.28, 2.32, 45.13], [-7.06, 1.71, 43.71], [-7.49, -0.83, 43.62], [-5.75, -0.36, 42.08], [-5.3, 2.21, 42.08], [-7.06, 1.71, 40.52], [-7.5, -0.86, 40.52], [-5.76, -0.38, 38.94], [-5.31, 2.21, 38.96], [-7.05, 1.72, 37.39], [-7.5, -0.87, 37.39], [-5.74, -0.35, 35.77], [-5.32, 2.17, 35.86], [-7.05, 1.79, 34.31], [-7.49, -0.92, 34.38], [-6.65, 4.17, 45.18], [-6.17, 6.92, 45.13], [-7.94, 6.31, 43.71], [-8.38, 3.78, 43.62], [-6.63, 4.24, 42.08], [-6.19, 6.82, 42.08], [-7.94, 6.31, 40.52], [-8.39, 3.74, 40.52], [-6.65, 4.23, 38.94], [-6.2, 6.82, 38.96], [-7.94, 6.32, 37.38], [-8.39, 3.75, 37.39], [-6.65, 4.25, 35.76], [-6.2, 6.78, 35.86], [-7.93, 6.4, 34.25], [-8.42, 3.64, 34.38], [-4.28, 8.26, 45.18], [-2.03, 1.81, 45.13], [-3.81, 1.19, 43.71], [-4.24, -1.34, 43.62], [-4.27, 8.34, 42.08], [-2.05, 1.7, 42.08], [-3.8, 1.2, 40.52], [-4.25, -1.38, 40.52], [-4.28, 8.33, 38.94], [-2.05, 1.7, 38.96], [-3.8, 1.2, 37.39], [-4.25, -1.38, 37.39], [-4.27, 8.35, 35.77], [-2.06, 1.65, 35.85], [-3.79, 1.31, 34.28], [-6.02, 7.75, 34.39], [-3.4, 3.66, 45.18], [-2.92, 6.41, 45.13], [-4.69, 5.8, 43.71], [-5.13, 3.27, 43.62], [-3.38, 3.73, 42.08], [-2.94, 6.3, 42.08], [-4.69, 5.8, 40.52], [-5.14, 3.23, 40.52], [-3.39, 3.72, 38.94], [-2.94, 6.31, 38.97], [-4.69, 5.81, 37.39], [-5.14, 3.23, 37.39], [-3.39, 3.74, 35.77], [-2.96, 6.26, 35.88], [-4.7, 5.86, 34.3], [-5.16, 3.15, 34.38]], "largest_force_eV_per_A": 0.013}, "run_times": ["structure search with the learned potential PET-MAD and D3 (192 atoms): 311 s on 16 vCPUs (AMD EPYC).", "r²SCAN+rVV10 potentials and edges of a bulk crystal in our DFT code (6 atoms): 4 s on 16 vCPUs (AMD EPYC).", "HSE06 band edges of a bulk crystal in our DFT code (6 atoms): 31 s on 16 vCPUs (Intel Xeon).", "r²SCAN+rVV10 relaxation of a slab in our DFT code, 3 runs (96 to 192 atoms): 71 to 1,014 s each on 16 vCPUs (AMD EPYC, Intel Xeon).", "r²SCAN+rVV10 single point of a slab in our DFT code (192 atoms): 398 s on 60 vCPUs (AMD EPYC).", "r²SCAN+rVV10 single point of a slab in our DFT code, 2 runs (96 atoms): 58 to 277 s each on 16 vCPUs (Intel Xeon)."]}